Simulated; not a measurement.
{"reaction": "InCl3 + BBr3 → InBrCl2 + BBr2Cl", "what": "Exchange of ligands in the gas: Cl on In changes places with Br on the B of BBr3.", "about": "One reaction of two uncharged molecules in the gas. The first is a precursor for atomic layer or chemical vapour deposition, a fragment of one or the product of its earlier exchanges, and the other a co-reactant, etchant, by-product or radical that it may meet. Such reactions run where doses overlap, and are only analogues of those on a surface. The reaction was listed by rule, so the same pair may react faster in another way, and its molecules may never have been made. Each is taken as a monomer, though some, such as BH3 and many of Al's, dimerise. Formulas show which atoms are joined, and no multiple bonds.", "method": {"program": "PySCF 2.15.1, in Gaussian basis sets with density fitting. Elements beyond Kr have scalar-relativistic core potentials, and lighter ones no relativity.", "search": "The learned potential OrbMol-v2 searched each molecule's shapes, conformers and spins. It sought the path from random guesses with the bonds half made, and by drawing the free molecules together, and followed each saddle down on both sides. Isomers of one complex are taken to interconvert freely.", "structures": "The lowest few forms of each molecule and the lowest path's saddles were relaxed in ωB97X-D3(BJ), in def2-TZVP with def2-SVP on C and H. So were that path's intermediates, and the reactants' complex and the deepest one where the potential binds them by over 34 kJ/mol, in one whole spin. That functional also gave the harmonic vibrations (by finite differences), the dipoles, the Mayer bond orders and the Hirshfeld charges, whose free atoms are spherical, spin-restricted Hartree–Fock ones.", "energies": "Single points on those structures in def2-TZVPD, with no counterpoise correction. ωB97M-V is the main method, and each molecule has the spin that is lowest in it. Open shells are unrestricted, and so is a singlet saddle, pair's complex or molecule with a partly filled d shell, where ωB97X-D3(BJ) finds that lower. Those states were tested for stability only in that functional, from which the others start. The d⁰ molecules of Cr, Ru and Os were tested too, unless a doubt says otherwise, but are taken as open shells only where all four functionals prefer that by 8 kJ/mol or more, since exact exchange favours it. Other singlet molecules are restricted and untested. r²SCAN has no exact exchange, and usually puts barriers too low. Spin–orbit coupling is left out, but for the levels of free O, OH and halogen atoms, which are from separate first-order PBE0 runs in our DFT code.", "CCSD(T)": "On restricted Hartree–Fock orbitals with a frozen core, in def2-TZVPP, plus MP2's change on going to def2-QZVPP. It isn't extrapolated to a complete basis. Transition metals' outer s and p shells, and the d shells of Ga to Br and In to I, are correlated in these valence bases with no counterpoise correction, which overbinds their saddles and complexes (by up to 26 kJ/mol, or 39%, in a few tests in MP2).", "thermal_terms": "Ideal gases at 1 bar, of rigid rotors with unscaled harmonic vibrations, each in one conformer. The entropy of modes under about 100 cm⁻¹ is damped by Grimme's formula. All the methods share these terms.", "rates": "Transition-state theory from the free reactants over each saddle, with Eckart's tunnelling. That is in series with their meeting, as hard spheres 5 Å across, and with the products' parting, by detailed balance with such a meeting (or for a single product, with its falling apart at kT/h). They're forward rates, in the limit of high pressure, with any complex in a steady state. An error of 10 kJ/mol changes one eightfold at 300 °C. The shared entropies' error can be tenfold too, and isn't in the spread."}, "known_errors": ["Against measurements on small molecules, ωB97M-V missed three of our five marks. Its reaction enthalpies are off by 7 kJ/mol on average (8%) in 27 cases with no transition metal, which passed, and by 20 (24%) in 14 with one, which missed. Its 16 rates of abstraction are off threefold on average, which passed. Its 12 other rates are off twentyfold, and their changes between like cases by 106%, which missed. The worst are its only two of transition metals: Ti(NMe2)4 with NH3 is ten million times too slow, for no known reason, and Fe(CO)4 with H2, which changes spin, 20,000 times too fast. Its 20 activation energies are off by 7 kJ/mol (42%), which missed. In that order CCSD(T), which lacks that Ti case, is off by 6%, 16%, elevenfold, eightfold and 21%. Four more cases have no calculated rate. Nearly all the rates are of silanes and germanes, and none is of Mo, W, Ru, Rh or Ir, nor of an exchange between centres, a silylation, an addition to an oxo or a transfer of O.", "In 47 random cases with a rate, most of them small, a separate search from other random starts gave one over ten times higher in 1 (2%), by 300,000 times, and over ten times lower in 2.", "DFT refines only the potential's lowest saddle for a stage, unless that fails. "], "molecules": {"InCl3": {"spin": "singlet", "reacting_bonds": ["In–Cl 2.28 Å, order 1.06"], "charges_e": ["In +0.67"], "dipole_D": 0.01, "symmetry_number": 6}, "BBr3": {"spin": "singlet", "reacting_bonds": ["B–Br 1.89 Å, order 1.38"], "charges_e": ["B +0.09"], "dipole_D": 0.0, "symmetry_number": 6}, "InBrCl2": {"spin": "singlet", "reacting_bonds": ["In–Br 2.41 Å, order 1.08"], "charges_e": ["In +0.63"], "dipole_D": 0.47, "symmetry_number": 2}, "BBr2Cl": {"spin": "singlet", "reacting_bonds": ["B–Cl 1.73 Å, order 1.36"], "charges_e": ["B +0.11"], "dipole_D": 0.04, "symmetry_number": 2}}, "reaction_enthalpy_at_298_K_kJ_mol": {"ωB97M-V": -30.4, "PW6B95-D3(BJ)": -30.7, "PBE0-D3(BJ)": -30.3, "r²SCAN-D4": -30.0, "CCSD(T)": -27.8, "range": "2.9 kJ/mol, 10% of their mean size", "signs": "agree"}, "of_which_zero_point_kJ_mol": 0.6, "reaction_entropy_at_298_K_J_mol_K": 16.5, "ωB97M-V_reaction_free_energy_at_1_bar_kJ_mol": {"100 °C": -36.5, "200 °C": -38.0, "300 °C": -39.6, "400 °C": -41.1}, "paths": [{"whole_spin": "singlet", "tries": 192, "path": "The lowest found. A lower one may exist.", "stages": [{"saddle_between": "the reactants' complex and an intermediate with both the old and the new bonds, by descents in DFT", "imaginary_mode_cm-1": "156i", "enthalpy_over_the_free_reactants_at_298_K_kJ_mol": {"ωB97M-V": -23.1, "PW6B95-D3(BJ)": -20.4, "PBE0-D3(BJ)": -23.7, "r²SCAN-D4": -21.6, "CCSD(T)": -25.9, "range": "5.5 kJ/mol, 24% of their mean size", "signs": "agree"}, "of_which_zero_point_kJ_mol": 0.6, "entropy_at_298_K_J_mol_K": -163.4, "parting": ["In–Cl 2.36 Å, order 0.79", "B–Br 2.00 Å, order 1.05"], "forming": ["In–Br 2.72 Å, order 0.38", "B–Cl 2.57 Å, order 0.30"], "charge_on_the_first_reactants_atoms_e": -0.12, "structure_Å": "In 0.00 0.00 0.00; Cl 0.25 1.50 -1.72; Cl -1.43 0.65 1.76; Cl 1.63 -1.51 0.55; Br -4.50 -0.89 1.46; B -2.73 -1.48 1.13; Br -2.15 -1.48 -0.78; Br -1.84 -2.70 2.26"}, {"saddle_between": "an intermediate with both the old and the new bonds and the products' complex, by descents in DFT", "imaginary_mode_cm-1": "106i", "enthalpy_over_the_free_reactants_at_298_K_kJ_mol": {"ωB97M-V": -38.3, "PW6B95-D3(BJ)": -36.2, "PBE0-D3(BJ)": -40.3, "r²SCAN-D4": -36.9, "CCSD(T)": -39.4, "range": "4.1 kJ/mol, 11% of their mean size", "signs": "agree"}, "of_which_zero_point_kJ_mol": 1.0, "entropy_at_298_K_J_mol_K": -165.9, "parting": ["In–Cl 2.62 Å, order 0.36", "B–Br 2.56 Å, order 0.41"], "forming": ["In–Br 2.49 Å, order 0.77", "B–Cl 1.84 Å, order 1.02"], "charge_on_the_first_reactants_atoms_e": 0.08, "structure_Å": "In 0.00 0.00 0.00; Cl 1.52 -1.70 0.18; Cl 0.60 2.21 0.13; Cl -1.62 -0.27 2.05; Br -2.15 -3.19 0.95; B -2.73 -1.38 1.08; Br -2.10 -0.51 -1.24; Br -4.58 -0.95 1.18"}], "lowest_complexes_found": [{"what": "the products' complex", "enthalpy_over_the_free_reactants_at_298_K_kJ_mol": {"ωB97M-V": -62.1, "PW6B95-D3(BJ)": -60.0, "PBE0-D3(BJ)": -61.3, "r²SCAN-D4": -60.6, "range": "2.1 kJ/mol, 3% of their mean size", "signs": "agree"}, "entropy_at_298_K_J_mol_K": -143.4, "parting": ["In–Cl 3.70 Å, order 0.03", "B–Br 4.40 Å, order 0.00"], "forming": ["In–Br 2.43 Å, order 1.02", "B–Cl 1.71 Å, order 1.42"], "other_bonds_between_the_two": ["In–Br 2.83 Å, order 0.29"], "charge_on_the_first_reactants_atoms_e": -0.02}, {"what": "an intermediate with both the old and the new bonds", "enthalpy_over_the_free_reactants_at_298_K_kJ_mol": {"ωB97M-V": -37.7, "PW6B95-D3(BJ)": -34.4, "PBE0-D3(BJ)": -41.1, "r²SCAN-D4": -34.0, "range": "7.1 kJ/mol, 19% of their mean size", "signs": "agree"}, "entropy_at_298_K_J_mol_K": -159.0, "parting": ["In–Cl 2.51 Å, order 0.48", "B–Br 2.15 Å, order 0.82"], "forming": ["In–Br 2.57 Å, order 0.58", "B–Cl 1.93 Å, order 0.89"], "charge_on_the_first_reactants_atoms_e": 0.1}, {"what": "the reactants' complex", "enthalpy_over_the_free_reactants_at_298_K_kJ_mol": {"ωB97M-V": -32.5, "PW6B95-D3(BJ)": -30.9, "PBE0-D3(BJ)": -32.0, "r²SCAN-D4": -31.7, "range": "1.6 kJ/mol, 5% of their mean size", "signs": "agree"}, "entropy_at_298_K_J_mol_K": -147.2, "parting": ["In–Cl 2.30 Å, order 1.00", "B–Br 1.93 Å, order 1.19"], "forming": ["In–Br 2.82 Å, order 0.29", "B–Cl 4.28 Å, order 0.00"], "charge_on_the_first_reactants_atoms_e": -0.27}]}], "rates": {"°C": [100, 200, 300, 400], "log10_rate_constant_cm3_per_molecule_and_s": {"ωB97M-V": [-11.9, -12.5, -12.9, -13.2], "PW6B95-D3(BJ)": [-12.2, -12.8, -13.2, -13.4], "PBE0-D3(BJ)": [-11.8, -12.4, -12.8, -13.1], "r²SCAN-D4": [-12.1, -12.7, -13.0, -13.3], "CCSD(T)": [-11.5, -12.2, -12.7, -13.0], "range": [0.7, 0.6, 0.5, 0.4]}, "ωB97M-V_log10_chance_per_collision": [-2.2, -2.9, -3.3, -3.6], "ωB97M-V_limited_at_300_°C_by": "a saddle", "ωB97M-V_tunnelling_factor_at_the_highest_saddle": [1.0, 1.0, 1.0, 1.0]}, "doubts": ["Some of these results are doubtful; see the notes after them."], "notes_on_the_results": {"doubts": ["Its highest saddle lies below the free reactants in electronic energy, where transition-state theory overstates the rate. No barrier was sought on the way into the complex before it."]}, "run_times": ["search over shapes, conformers and spins, with the learned potential OrbMol-v2, 4 runs (4 atoms): 12 to 14 s each on 4 vCPUs (AMD EPYC).", "ωB97X-D3(BJ) relaxations and vibrations, and single points in four functionals, in PySCF, 4 runs (4 atoms): 74 to 186 s each on 8 vCPUs (AMD EPYC).", "search for a reaction's path, with the learned potential OrbMol-v2, 2 runs (8 atoms): 93 to 140 s each on 16 vCPUs (AMD EPYC, Intel Xeon).", "ωB97X-D3(BJ) saddle search and vibrations, and single points in four functionals, in PySCF, 2 runs (8 atoms): 2,000 to 2,587 s each on 16 vCPUs (AMD EPYC).", "ωB97X-D3(BJ) relaxation of a complex, its vibrations, and single points in four functionals, in PySCF, 3 runs (8 atoms): 939 to 1,285 s each on 16 vCPUs (AMD EPYC).", "CCSD(T) in a triple-zeta basis, and MP2 in that and a quadruple-zeta one, in PySCF, 2 runs (8 atoms): 2,225 to 5,810 s each on 32 vCPUs (AMD EPYC, Intel Xeon).", "CCSD(T) in a triple-zeta basis, and MP2 in that and a quadruple-zeta one, in PySCF, 4 runs (4 atoms): 120 to 186 s each on 8 vCPUs (AMD EPYC)."]}